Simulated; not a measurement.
{"series": "Adsorption of the methylchlorosilanes on hydroxylated β-Ga₂O₃(010), with 5.8 terminal OH and 5.8 bridging OH per nm²", "what_changes": "the number of Cl", "about": "These values are gathered from the members' own records, and the series may have further members that aren't given here. A pair of members is compared in the methods that have both. The methods disagree on it if two put it in opposite orders, each by more than any stated margin, and it's otherwise too close to tell if one is within that margin. Signs are counted likewise. A percentage is null where the mean size is within the margin. Agreement between methods doesn't show that they're right.", "quantities": [{"quantity": "adsorption energy, in eV", "methods_and_checks": ["Plane-wave PAW DFT, with one adsorbate in a periodic slab's cell. A learned potential proposed the poses, r²SCAN+rVV10 relaxed the best, and the other functionals took its lowest structure, which they relaxed again on metals and left as it was elsewhere, so another form may be lower in them. Each value is for the lowest structure found in which the adsorbate stays whole, counted from the clean slab and the free adsorbate, and is negative for binding. A member that reacted in every start, or in effect in its lowest structure, is missing. Reactions weren't searched for and no barrier was calculated, so a member with no remark on a lower product may be only metastable too. Members can also differ in their cell, as each one's coverage shows, and unlike surfaces in their slab's thickness and in how fully they're ended."], "members": [{"member": "SiMe4", "note": "0.7 per nm²; no bond to the surface; counted from a metastable form of the clean slab; its class is unchecked against measurements", "r²SCAN+rVV10": -0.52, "rev-vdW-DF2": -0.42, "RPBE-D3": -0.5, "HSE06-D3": -0.54, "ωB97M-V": -0.54}, {"member": "SiMe3Cl", "note": "0.7 per nm²; no bond to the surface; counted from a metastable form of the clean slab; the search also met a lower product of a reaction, at -1.75 eV in r²SCAN+rVV10; its class is unchecked against measurements", "r²SCAN+rVV10": -0.69, "rev-vdW-DF2": -0.56, "RPBE-D3": -0.59, "HSE06-D3": -0.71, "ωB97M-V": -0.71}, {"member": "SiCl4", "note": "0.7 per nm²; Si bonded to the surface's O at 1.75 Å, hydrogen-bonded, with 2 O–H bonds of the slab opened; counted from a metastable form of the clean slab; the search also met a lower product of a reaction, at -2.00 eV in r²SCAN+rVV10; its class is unchecked against measurements", "r²SCAN+rVV10": -1.2, "rev-vdW-DF2": -0.85, "RPBE-D3": -0.45, "HSE06-D3": -1.32, "ωB97M-V": -1.22}], "agreement": {"margin": 0.05, "all methods": {"on_each_member's_sign": {"agree": 3, "disagree": 0}, "on_each_pair's_order": {"agree": 1, "disagree": 1, "too_close_to_tell": 1}}, "rev-vdW-DF2 against r²SCAN+rVV10": {"on_each_member's_sign": {"agree": 3, "disagree": 0}, "on_each_pair's_order": {"agree": 3, "disagree": 0}, "mean_difference": 0.193, "mean_absolute_difference_as_percent_of_the_mean_size": 24.1, "mean_absolute_difference_in_changes_between_members_as_percent_of_their_mean_size": 36.8}, "RPBE-D3 against r²SCAN+rVV10": {"on_each_member's_sign": {"agree": 3, "disagree": 0}, "on_each_pair's_order": {"agree": 1, "disagree": 1, "too_close_to_tell": 1}, "mean_difference": 0.29, "mean_absolute_difference_as_percent_of_the_mean_size": 36.1, "mean_absolute_difference_in_changes_between_members_as_percent_of_their_mean_size": 107.4}, "HSE06-D3 against r²SCAN+rVV10": {"on_each_member's_sign": {"agree": 3, "disagree": 0}, "on_each_pair's_order": {"agree": 3, "disagree": 0}, "mean_difference": -0.0533, "mean_absolute_difference_as_percent_of_the_mean_size": 6.6, "mean_absolute_difference_in_changes_between_members_as_percent_of_their_mean_size": 14.7}, "ωB97M-V against r²SCAN+rVV10": {"on_each_member's_sign": {"agree": 3, "disagree": 0}, "on_each_pair's_order": {"agree": 3, "disagree": 0}, "mean_difference": -0.02, "mean_absolute_difference_as_percent_of_the_mean_size": 2.5, "mean_absolute_difference_in_changes_between_members_as_percent_of_their_mean_size": 0.0}}}]}